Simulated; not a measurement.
{"series": "Substitutional Os at the 1/2⟨111⟩ edge dislocation in bcc elements", "what_changes": "the host", "about": "These values are gathered from the members' own records, and the series may have further members that aren't given here. A pair of members is compared in the methods that have both. The methods disagree on it if two put it in opposite orders, each by more than any stated margin, and it's otherwise too close to tell if one is within that margin. Signs are counted likewise. A percentage is null where the mean size is within the margin. Agreement between methods doesn't show that they're right.", "quantities": [{"quantity": "the binding energy at the best place found, in eV (positive for attraction)", "methods_and_checks": ["Plane-wave PAW DFT, on periodic arrays of dislocations 1 to 4 nm apart. PBEsol relaxed the structures, or RPBE those of Fe, Co and Ni, and the other methods are single points. This kind of calculation narrowly missed its check against measurements. r²SCAN gave 9 of 13 bindings within a factor of 1.5 (median error 18%), while H in Al, N in Fe, O in Ta and Ag in Al were 36 to 70% too weak. Differences between like cases had 13 of 16 signs right, but a median error of 53%, where 50% was allowed. That covers only the hosts Al, Fe, Ni, Cu, Ag, Ta and W."], "members": [{"member": "Nb", "note": "Its record lists doubts.", "PBEsol": -0.03, "r²SCAN": -0.04, "RPBE": 0.0}, {"member": "Mo", "PBEsol": 0.74, "r²SCAN": 0.79, "RPBE": 0.74}, {"member": "Ta", "PBEsol": 0.08, "r²SCAN": 0.11, "RPBE": 0.14}, {"member": "W", "PBEsol": 1.11, "r²SCAN": 1.18, "RPBE": 1.1}], "agreement": {"margin": 0.03, "all methods": {"on_each_member's_sign": {"agree": 3, "disagree": 0, "too_close_to_tell": 1}, "on_each_pair's_order": {"agree": 6, "disagree": 0}}, "r²SCAN against PBEsol": {"on_each_member's_sign": {"agree": 3, "disagree": 0, "too_close_to_tell": 1}, "on_each_pair's_order": {"agree": 6, "disagree": 0}, "mean_difference": 0.035, "mean_absolute_difference_as_percent_of_the_mean_size": 8.2, "mean_absolute_difference_in_changes_between_members_as_percent_of_their_mean_size": 6.4}, "RPBE against PBEsol": {"on_each_member's_sign": {"agree": 3, "disagree": 0, "too_close_to_tell": 1}, "on_each_pair's_order": {"agree": 6, "disagree": 0}, "mean_difference": 0.02, "mean_absolute_difference_as_percent_of_the_mean_size": 5.1, "mean_absolute_difference_in_changes_between_members_as_percent_of_their_mean_size": 5.9}}}]}